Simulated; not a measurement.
{"material": "P6₃/mmc Hf(0001) on P4/nmm BiOI(001)", "family": "metals on semiconductors and insulators", "design": {"substrate": "BiOI", "film": "Hf", "fit": 1}, "method": "One abrupt interface between two stoichiometric slabs in vacuum, at 0 K, with the film strained to the substrate. Indices are on the axes of each space group's standard setting. Each crystal was relaxed beforehand in r²SCAN+rVV10 in VASP. The learned potential PET-MAD ranked its faces and endings, and with D3 chose the arrangement, and but for magnetic metals and some other magnets set the film's thinning and inner displacements and each slab's far face, which DFT holds as they are. r²SCAN+rVV10 in our DFT code (PAW, 480 eV, dipole correction) relaxed up to 6 Å on each side of the interface, and the same atoms of each slab alone, for up to three pairs of endings. The values are those of the pair with the highest work of separation less the cost of its two cuts, which is the potential's less what the bare slabs gain in DFT. Band edges are those of the unstrained bulk crystals in HSE06, plus any spin–orbit shift, lined up by the atoms' potentials in each slab's middle, and followed to the interface along any field there. The spin–orbit shifts of BiOI are HSE06's own, on that build. They're how far the whole zone's edges move, against the mean potential, when the coupling is turned on.", "check_against_measurements": {"summary": "The barriers were compared with published measurements on 249 pairs, whatever face was measured and with a pair's two barriers related by its measured gap, and were 0.45 eV off for electrons and 0.53 for holes (root mean square), with the largest misses on wide gaps. Their differences between two substrates under one metal beat predicting none, though for electrons only narrowly without the gaps of over 5 eV, but those between two metals on one substrate didn't: they were 0.44 eV off against 0.38, though 70% of those measured at 0.2 eV or more had the right sign. The works were compared with those of 62 pairs, mostly from liquid drops on ceramics or glass and then raised by 28% (the median by which the solid metals' calculated surface energies exceed their liquids' measured surface tensions), and were 0.76 J/m² too high on average, most of all on nitrides, SiC and diamond, and their differences were worse than predicting none (1.04 against 0.54 J/m²). The dipole is unchecked. Where two metals' barriers were calculated to differ by 0.65 eV or more, the measured difference was typically a third of that, so a ranking of metals is the calculation's, and may not hold in real contacts. The 25 electron barriers that were calculated at 0.6 eV or less, with 1.5 eV or more for holes, were 0.5 eV too low on average. About a fifth of the library was added after this comparison: most of its magnets, ordered alloys and semimetals, every crystal of over 24 atoms, and those with Pr, Nd or a noble gas. Eleven electron barriers with those metals, seven of them Cr's, were then 0.77 eV off, or 0.43 without Cr on BN, which was 2.2 eV too low. Three more were stopped unfinished.", "properties": {"electron barrier": {"bar": "missed, with an error in a change of substrate of 0.63 eV, against a bar of 0.40 and 1.31 for predicting no change", "least_change_taken_as_resolved": "0.65 eV"}, "hole barrier": {"bar": "missed, with an error in a change of substrate of 0.80 eV, against a bar of 0.40 and 1.71 for predicting no change", "least_change_taken_as_resolved": "0.8 eV"}}, "failed": {"a barrier's change between two metals on one substrate": "an error of 0.44 eV, against a bar of 0.40 and 0.38 for predicting no change", "work of separation": "an error in a change of 1.04 J/m², against a bar of 0.45 and 0.54 for predicting no change"}}, "known_limit": "Against measurements of liquid metals on crystals with a gap, this method's works of separation did worse than predicting no change. They are those of ideal, clean faces, and can be many times the measured ones, above all on diamond, SiC and nitrides.", "warnings": ["Nothing tests how far the two crystals would react in time, or whether this interface could be grown. Other faces, endings or oxygen contents can give very different values."], "caution": "Some of these results are doubtful; see the notes after them.", "substrate": {"formula": "BiOI", "space_group": "P4/nmm", "lattice_lengths_A": [3.995, 3.995, 9.234], "face": "(001)", "cells_in_the_ending": 1, "outer_planes_before_relaxing": "I, Bi at 1.8 Å", "on_the_relaxed_bare_face": "each element's outermost atom lies at a depth of 0.0 Å for I, 1.9 Å for Bi and 3.1 Å for O", "hse06_gap_eV": 1.89, "r2scan_rvv10_gap_without_spin_orbit_coupling_eV": 1.91, "spin_orbit_coupling_included": true, "bare_ionisation_energy_eV": 6.88, "bare_electron_affinity_eV": 4.99}, "film": {"formula": "Hf", "space_group": "P6_3/mmc", "lattice_lengths_A": [3.183, 3.183, 5.022], "face": "(0001)", "cells_in_the_ending": 1, "outer_planes_before_relaxing": "Hf, Hf at 2.5 Å", "note": "The lattice lengths are the unstrained crystal's, and the bare levels the strained film's.", "bare_work_function_eV": 4.6}, "fit": "9 cells of Hf(0001) on 5 of BiOI(001), with [1-100] along [110], in 79.8 Å² and 105 atoms; the film is strained by +2.5% and −1.4% in the plane and −0.3% along its normal", "values": {"electron_barrier_eV": null, "hole_barrier_eV": null, "work_of_separation_J_per_m2": 0.88, "shortest_distance_across_A": 2.95, "interface_dipole_eV": null}, "standard_errors": {"electron_barrier_eV": null, "hole_barrier_eV": null, "interface_dipole_eV": null}, "definitions": {"electron_barrier_eV": "The substrate's conduction edge less the Fermi level.", "hole_barrier_eV": "The Fermi level less the substrate's valence edge.", "work_of_separation_J_per_m2": "The energy to part the interface into two relaxed slabs, with the film still strained.", "shortest_distance_across_A": "The shortest distance between an atom of the substrate and one of the film.", "interface_dipole_eV": "How far joining raises the film's levels against the substrate's, from where a common vacuum level puts them.", "standard_errors": "Rough allowances for tied endings, a field in a slab, charge in r²SCAN's bands or a semimetal's gap on the k-mesh. They aren't statistical, and leave out the method's own error."}, "search": ["the learned potential PET-MAD, with D3's dispersion, relaxed 32 placings, and has a work of separation of 1.01 J/m² for this one", "BiOI ends, before relaxing and in one cell of its face, in I, Bi at 1.8 Å", "Hf ends, before relaxing and in one cell of its face, in Hf, Hf at 2.5 Å"], "other_endings": [], "bonding": "shortest distance across 2.95 Å (Hf–I, the film's atom first); contacts within 1.17 times their covalent radii and 0.7 Å of both atoms' shortest: Hf–I 17.5 per nm² at 2.95–3.45 Å", "structure": {"cell_A": [[3.995, 3.995, 0.0], [-11.984, 7.99, 0.0], [0.0, 0.0, 43.2]], "symbols": "I Bi O O Bi I I Bi O O Bi I I Bi O O Bi I I Bi O O Bi I I Bi O O Bi I I Bi O O Bi I I Bi O O Bi I I Bi O O Bi I I Bi O O Bi I I Bi O O Bi I Hf Hf Hf Hf Hf Hf Hf Hf Hf Hf Hf Hf Hf Hf Hf Hf Hf Hf Hf Hf Hf Hf Hf Hf Hf Hf Hf Hf Hf Hf Hf Hf Hf Hf Hf Hf Hf Hf Hf Hf Hf Hf Hf Hf Hf", "substrate_atoms": 60, "positions_from_the_learned_potential_A": [[-5.99, 7.99, 7.53], [-7.99, 9.98, 9.39], [-7.99, 7.99, 10.61], [-5.99, 9.99, 10.61], [-5.99, 7.99, 11.83], [-7.99, 9.99, 13.67], [-5.99, 7.99, 16.77], [-7.99, 9.99, 18.62], [-7.99, 8.0, 19.9], [-5.99, 9.99, 19.9], [-5.99, 7.99, 21.04], [-7.93, 9.99, 23.15], [-2.0, 4.0, 7.53], [-4.0, 5.99, 9.39], [-4.0, 3.99, 10.61], [-2.0, 5.99, 10.61], [-2.0, 3.99, 11.83], [-3.99, 5.99, 13.67], [-2.0, 3.99, 16.77], [-3.99, 5.99, 18.62], [-3.99, 3.99, 19.91], [-1.99, 5.99, 19.9], [-1.99, 4.0, 21.03], [-4.04, 5.97, 23.17], [-5.99, 4.0, 7.53], [-7.99, 5.99, 9.39], [-4.0, 7.99, 10.61], [-5.99, 5.99, 10.61], [-5.99, 3.99, 11.83], [-7.99, 5.99, 13.67], [-5.99, 3.99, 16.77], [-7.99, 5.99, 18.62], [-3.99, 7.98, 19.9], [-6.0, 5.98, 19.9], [-2.01, 7.99, 21.03], [-7.99, 6.01, 23.09], [-9.99, 7.99, 7.53], [-0.0, 1.99, 9.39], [-7.99, 11.98, 10.61], [-9.99, 9.99, 10.61], [-9.99, 7.99, 11.83], [0.0, 2.0, 13.67], [-9.99, 7.99, 16.77], [0.0, 2.0, 18.62], [-8.0, 11.98, 19.91], [1.99, 2.0, 19.9], [-9.98, 7.99, 21.03], [-0.03, 1.93, 23.18], [2.0, 4.0, 7.53], [-0.0, 5.99, 9.39], [-0.0, 3.99, 10.61], [-2.0, 2.0, 10.61], [2.0, 3.99, 11.83], [0.0, 5.99, 13.67], [2.0, 3.99, 16.77], [0.0, 5.99, 18.62], [0.0, 3.99, 19.9], [-2.0, 1.99, 19.91], [2.0, 3.99, 21.03], [0.03, 6.05, 23.19], [-5.52, 9.53, 35.67], [-3.71, 9.12, 33.26], [-5.54, 9.52, 30.7], [-7.72, 5.16, 28.17], [-5.57, 9.53, 25.7], [-7.74, 11.75, 35.67], [-9.93, 7.35, 33.26], [-7.76, 11.74, 30.7], [-9.95, 7.34, 28.17], [-7.76, 11.79, 25.67], [-8.63, 8.65, 35.67], [-6.82, 8.24, 33.26], [-8.64, 8.63, 30.7], [-6.81, 8.22, 28.16], [-8.66, 8.59, 25.75], [-1.97, 1.99, 35.67], [-0.16, 1.58, 33.26], [-1.99, 1.97, 30.7], [-0.18, 1.58, 28.14], [-2.0, 1.95, 25.65], [1.14, 2.88, 35.67], [-9.04, 10.46, 33.26], [1.12, 2.86, 30.7], [-9.01, 10.45, 28.17], [1.16, 2.89, 25.79], [-4.19, 4.21, 35.67], [-2.38, 3.8, 33.26], [-4.21, 4.19, 30.7], [-2.4, 3.77, 28.17], [-4.23, 4.14, 25.66], [-1.08, 5.1, 35.67], [0.73, 4.69, 33.26], [-1.1, 5.08, 30.7], [0.73, 4.7, 28.19], [-1.13, 5.05, 25.79], [-6.41, 6.43, 35.67], [-4.6, 6.02, 33.26], [-6.42, 6.41, 30.7], [-4.59, 5.99, 28.14], [-6.39, 6.39, 25.69], [-3.3, 7.32, 35.67], [-1.49, 6.9, 33.26], [-3.32, 7.3, 30.7], [-1.49, 6.91, 28.18], [-3.3, 7.35, 25.78]], "relaxed_positions_A": [[-5.99, 7.99, 7.53], [-7.99, 9.98, 9.39], [-7.99, 7.99, 10.61], [-5.99, 9.99, 10.61], [-5.99, 7.99, 11.83], [-7.99, 9.99, 13.67], [-5.99, 7.99, 16.77], [-7.99, 9.99, 18.62], [-8.0, 8.02, 19.88], [-5.97, 9.98, 19.89], [-5.98, 7.98, 21.04], [-7.9, 9.98, 23.17], [-2.0, 4.0, 7.53], [-4.0, 5.99, 9.39], [-4.0, 3.99, 10.61], [-2.0, 5.99, 10.61], [-2.0, 3.99, 11.83], [-3.99, 5.99, 13.67], [-2.0, 3.99, 16.77], [-3.99, 5.99, 18.62], [-4.0, 4.01, 19.9], [-1.98, 5.99, 19.88], [-1.99, 4.01, 21.03], [-4.03, 5.98, 23.15], [-5.99, 4.0, 7.53], [-7.99, 5.99, 9.39], [-4.0, 7.99, 10.61], [-5.99, 5.99, 10.61], [-5.99, 3.99, 11.83], [-7.99, 5.99, 13.67], [-5.99, 3.99, 16.77], [-7.99, 5.99, 18.62], [-3.98, 7.96, 19.88], [-6.01, 6.0, 19.89], [-2.01, 7.99, 21.05], [-7.99, 6.02, 23.08], [-9.99, 7.99, 7.53], [-0.0, 1.99, 9.39], [-7.99, 11.98, 10.61], [-9.99, 9.99, 10.61], [-9.99, 7.99, 11.83], [0.0, 2.0, 13.67], [-9.99, 7.99, 16.77], [0.0, 2.0, 18.62], [-7.99, 11.97, 19.89], [1.98, 2.01, 19.88], [-9.98, 8.0, 21.04], [-0.04, 1.95, 23.16], [2.0, 4.0, 7.53], [-0.0, 5.99, 9.39], [-0.0, 3.99, 10.61], [-2.0, 2.0, 10.61], [2.0, 3.99, 11.83], [0.0, 5.99, 13.67], [2.0, 3.99, 16.77], [0.0, 5.99, 18.62], [0.01, 4.0, 19.88], [-2.0, 1.99, 19.9], [2.0, 3.98, 21.04], [0.04, 6.07, 23.18], [-5.54, 9.53, 35.56], [-3.73, 9.11, 33.16], [-5.55, 9.51, 30.6], [-7.75, 5.16, 28.08], [-5.57, 9.52, 25.63], [-7.75, 11.74, 35.56], [-9.94, 7.34, 33.16], [-7.77, 11.73, 30.6], [-9.97, 7.34, 28.07], [-7.79, 11.78, 25.62], [-8.64, 8.64, 35.56], [-6.84, 8.23, 33.16], [-8.66, 8.62, 30.6], [-6.82, 8.21, 28.06], [-8.67, 8.59, 25.69], [-1.98, 1.98, 35.56], [-0.18, 1.57, 33.16], [-2.0, 1.96, 30.6], [-0.21, 1.55, 28.08], [-2.0, 1.94, 25.62], [1.12, 2.87, 35.56], [-9.06, 10.45, 33.16], [1.1, 2.85, 30.6], [-9.02, 10.43, 28.09], [1.14, 2.86, 25.76], [-4.2, 4.2, 35.56], [-2.4, 3.79, 33.16], [-4.22, 4.18, 30.6], [-2.41, 3.78, 28.06], [-4.24, 4.14, 25.62], [-1.1, 5.09, 35.56], [0.71, 4.68, 33.16], [-1.12, 5.07, 30.6], [0.69, 4.7, 28.09], [-1.14, 5.05, 25.69], [-6.42, 6.42, 35.56], [-4.62, 6.01, 33.16], [-6.44, 6.4, 30.6], [-4.62, 5.97, 28.07], [-6.39, 6.37, 25.64], [-3.32, 7.31, 35.56], [-1.51, 6.9, 33.16], [-3.33, 7.29, 30.6], [-1.5, 6.89, 28.09], [-3.33, 7.34, 25.75]], "largest_force_eV_per_A": 0.04}, "notes_on_the_results": {"warnings": ["The Fermi level has reached r²SCAN's own conduction band, whose carriers hold it back, so the barriers are less sure. The edges are read just behind the relaxed atoms.", "The comparison with measurements had no search of the whole zone, and took every spin–orbit shift from r²SCAN, so it doesn't test how the edges of BiOI are found here."], "why_null": "Values of electron_barrier_eV, hole_barrier_eV and interface_dipole_eV that aren't known to be sound are left out."}, "run_times": ["structure search with the learned potential PET-MAD and D3 (105 atoms): 125 s on 16 vCPUs (Intel Xeon).", "r²SCAN+rVV10 potentials and edges of a bulk crystal in our DFT code (6 atoms): 7 s on 16 vCPUs (AMD EPYC).", "HSE06 band edges of a bulk crystal in our DFT code (6 atoms): 9 s on 16 vCPUs (Intel Xeon).", "r²SCAN+rVV10 relaxation of a slab in our DFT code, 3 runs (45 to 105 atoms): 89 to 1,251 s each on 16 vCPUs (Intel Xeon).", "r²SCAN+rVV10 single point of a slab in our DFT code, 3 runs (45 to 105 atoms): 72 to 463 s each on 16 vCPUs (Intel Xeon).", "HSE06 band edges of BiOI, at listed points and over the zone, in our DFT code (6 atoms): 17 s on 16 vCPUs (Intel Xeon).", "HSE06 band edges of BiOI over the zone, without and with spin–orbit coupling, each started from r²SCAN, in our DFT code (6 atoms): 41 s on 16 vCPUs (Intel Xeon)."]}